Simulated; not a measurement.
{"formula": "Ra2HgSn", "space_group": "Fm-3m", "property": "band gap", "method": {"name": "HSE06, without phonons or spin–orbit coupling, but for the values that name the coupling", "program": "dft", "known_error": "In our tests on 27 semiconductors to which it gave under 1 eV, HSE06 missed the measured gap by 0.2 eV on average."}, "notes": ["HSE06's band edges were sought on its k-mesh, at points where the ground state's bands lie at or near their edges, and where its own levels pointed to a narrower gap. So a place that symmetry doesn't fix is usually taken from those bands, and is only rough.", "The change that spin–orbit coupling makes to the gap is from HSE06 made self-consistent with it.", "Coordinates of k are in the reciprocal axes of the conventional cell.", "The remaining notes are on the crystal's structure and ground state.", "Nearly all the compounds of Ra from which the hull is built are copies of like elements' compounds, so a missing competing phase is likelier than usual."], "values": {"band_gap_eV": 0.33, "gap_type": "indirect", "valence_top_at": "W", "conduction_bottom_at": "near k = (0.42, 0, 0)", "least_direct_gap_eV": 0.8, "least_direct_gap_at": "near k = (0.42, 0, 0)", "band_gap_with_spin_orbit_eV": 0.3, "least_direct_gap_with_spin_orbit_eV": 0.68}, "structure": {"cell": {"a": 8.677}, "sites": [["Ra", "8c", 0.25, 0.25, 0.25], ["Hg", "4a", 0, 0, 0], ["Sn", "4b", 0.5, 0.5, 0.5]], "relaxed_in": "r²SCAN", "starting_structure": "a guess, made by putting other elements into another crystal's structure, with its cell estimated from like compounds, by learned potentials and a fit to DFT's volumes"}, "ground_state": {"method": "r²SCAN", "program": "dft", "energy_above_hull_meV_per_atom": 0, "band_gap_eV": 0.26, "band_gap_with_spin_orbit_eV": 0.22, "magnetic_order": "none"}, "run_times": {"this_property": ["HSE06 single point with band energies, 4 runs (4 atoms): from 8 s (3×3×3 k-mesh, bands at 2 k-points) to 30 s (5×5×5 k-mesh, bands at 6 k-points) on 16 vCPUs (Intel Xeon), summing to 83 s.", "HSE06+SOC single point with band energies (4 atoms, 3×3×3 k-mesh, bands at 2 k-points): 3.5 min on 32 vCPUs (Intel Xeon).", "Together these used 2.2 vCPU-hours."]}}